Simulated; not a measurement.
{"series": "F at the Σ3 (112)[1-10] symmetric tilt boundary of bcc metals", "what_changes": "the host", "about": "These values are gathered from the members' own records, and the series may have further members that aren't given here. A pair of members is compared in the methods that have both. The methods disagree on it if two put it in opposite orders, each by more than any stated margin, and it's otherwise too close to tell if one is within that margin. Signs are counted likewise. A percentage is null where the mean size is within the margin. Agreement between methods doesn't show that they're right.", "quantities": [{"quantity": "segregation energy, in eV: the guest's lowest form at the boundary less its lowest in the bulk, so negative where it's bound", "methods_and_checks": ["r²SCAN relaxations, from a learned potential's search, with the other methods as single points on those structures, scaled to their own lattices. They're at 0 K, with one guest in a small periodic cell. In our tests on 14 cases in metals, twice the area moved the lowest segregation energy by 0.04 eV on average (6% of the mean size, and at most 0.20 eV), and the change in the work of separation by 0.05 eV on average (5% of the mean size, and at most 0.39 eV). Harder searches on other potentials found a form over 0.05 eV lower, in the bulk or at the boundary, in none of 40 random cases, and on the faces in 1 of 40. This sort missed its lab check, of segregation energies in metals. Differences between guests' enthalpies in one metal were off by 0.43 eV, or 139% of their measured size. The median of three of our higher-energy boundaries stood for a polycrystal. Ours is the lowest site's energy at 0 K, while a measurement is made hot, and averages over many sites."], "members": [{"member": "Mo", "r²SCAN": -0.98, "PBEsol": -0.82, "RPBE": -0.67}, {"member": "Ta", "r²SCAN": -0.27, "PBEsol": -0.3, "RPBE": -0.26}, {"member": "W", "r²SCAN": -1.15, "PBEsol": -1.02, "RPBE": -1.04}], "agreement": {"margin": 0.05, "all methods": {"on_each_member's_sign": {"agree": 3, "disagree": 0}, "on_each_pair's_order": {"agree": 3, "disagree": 0}}, "PBEsol against r²SCAN": {"on_each_member's_sign": {"agree": 3, "disagree": 0}, "on_each_pair's_order": {"agree": 3, "disagree": 0}, "mean_difference": 0.0867, "mean_absolute_difference_as_percent_of_the_mean_size": 13.3, "mean_absolute_difference_in_changes_between_members_as_percent_of_their_mean_size": 21.6}, "RPBE against r²SCAN": {"on_each_member's_sign": {"agree": 3, "disagree": 0}, "on_each_pair's_order": {"agree": 3, "disagree": 0}, "mean_difference": 0.143, "mean_absolute_difference_as_percent_of_the_mean_size": 17.9, "mean_absolute_difference_in_changes_between_members_as_percent_of_their_mean_size": 34.1}}}, {"quantity": "change in the ideal work of separation, in eV for each guest, when the boundary is parted into two free faces, with the guest in its lowest form on or just under either face", "methods_and_checks": ["r²SCAN relaxations, from a learned potential's search, with the other methods as single points on those structures, scaled to their own lattices. They're at 0 K, with one guest in a small periodic cell. In our tests on 14 cases in metals, twice the area moved the lowest segregation energy by 0.04 eV on average (6% of the mean size, and at most 0.20 eV), and the change in the work of separation by 0.05 eV on average (5% of the mean size, and at most 0.39 eV). Harder searches on other potentials found a form over 0.05 eV lower, in the bulk or at the boundary, in none of 40 random cases, and on the faces in 1 of 40. This sort passed its lab check, of the sign of a guest's effect on cohesion in metals. Most of those measurements are loose, and the size of the change is unchecked."], "members": [{"member": "Mo", "r²SCAN": -4.97, "PBEsol": -5.06, "RPBE": -5.14}, {"member": "W", "r²SCAN": -6.03, "PBEsol": -5.91, "RPBE": -5.85}], "agreement": {"margin": 0.05, "all methods": {"on_each_member's_sign": {"agree": 2, "disagree": 0}, "on_each_pair's_order": {"agree": 1, "disagree": 0}}, "PBEsol against r²SCAN": {"on_each_member's_sign": {"agree": 2, "disagree": 0}, "on_each_pair's_order": {"agree": 1, "disagree": 0}, "mean_difference": 0.015, "mean_absolute_difference_as_percent_of_the_mean_size": 1.9, "mean_absolute_difference_in_changes_between_members_as_percent_of_their_mean_size": 19.8}, "RPBE against r²SCAN": {"on_each_member's_sign": {"agree": 2, "disagree": 0}, "on_each_pair's_order": {"agree": 1, "disagree": 0}, "mean_difference": 0.005, "mean_absolute_difference_as_percent_of_the_mean_size": 3.2, "mean_absolute_difference_in_changes_between_members_as_percent_of_their_mean_size": 33.0}}}]}